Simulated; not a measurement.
{"material": "amorphous Al₄₈Si₃₉Y₁₃ oxide", "family": "silicate, aluminate and oxynitride glasses", "design": {"Al": 48, "Mg": 0, "Sr": 0, "La": 0, "Y": 13, "Sc": 0, "Ta": 0, "Ti": 0, "nitrogen": 0}, "nominal_atomic_percent": {"Al": 17.81, "Si": 14.47, "Y": 4.82, "O": 62.89}, "method": "One small cell of this glass, which a learned potential quenched from the melt. r²SCAN in the DFT code relaxed the atoms without spin, in a cell whose volume the potential had set, and HSE06 was run on the result. A gap lies between a cell's highest filled and lowest empty levels at Γ, so tail and defect states count. The formation energy is from the elements' crystals and O₂ and N₂ molecules, with no correction. The quench is many orders of magnitude faster than any real melt's, and the glass has no hydrogen or pores, so a deposited film may be denser or lighter. This composition may crystallise or unmix when it is really melted.", "check_against_measurements": "None of these values has been checked against measurements.", "atoms_in_the_cell": {"Al": 14, "O": 51, "Si": 12, "Y": 4}, "shows_crystalline_order": false, "formation_energy_ev_per_atom": -3.122, "r2scan_gap_ev": 4.492, "hse06_gap_ev": 5.598, "relaxation": {"converged": true, "steps": 6, "energy_change_ev": -0.07, "largest_force_left_ev_per_angstrom": 0.026}, "structure_from_the_learned_potential": {"cubic_cell_side_angstrom": 10.208, "positions_angstrom": {"Al": [[8.305, 6.848, 4.655], [3.255, 3.812, 0.49], [4.484, 8.999, 2.94], [6.975, 0.96, 2.595], [6.704, 4.778, 8.569], [5.247, 10.03, 5.364], [2.426, 5.951, 2.664], [1.21, 5.665, 9.948], [1.33, 3.899, 5.049], [9.753, 0.344, 1.412], [1.636, 8.23, 7.776], [3.899, 7.064, 5.559], [7.881, 2.501, 7.46], [4.734, 6.652, 1.262]], "O": [[5.105, 5.865, 5.638], [5.775, 0.155, 3.658], [0.9, 0.851, 2.518], [1.504, 4.541, 3.373], [5.333, 3.404, 4.834], [9.333, 3.074, 8.222], [9.98, 6.799, 4.073], [2.79, 3.31, 5.816], [7.961, 5.711, 9.415], [1.516, 2.074, 8.849], [7.489, 7.971, 3.638], [9.693, 0.054, 5.196], [8.586, 4.672, 1.703], [6.153, 5.663, 1.094], [1.031, 8.071, 5.974], [1.397, 6.478, 1.277], [2.562, 9.409, 8.694], [8.005, 9.849, 1.812], [3.189, 7.057, 7.315], [4.292, 1.207, 5.997], [6.87, 4.112, 6.926], [3.304, 1.863, 3.707], [0.807, 5.288, 6.001], [7.723, 0.846, 8.022], [6.209, 1.762, 1.262], [5.196, 5.551, 8.404], [9.676, 1.844, 0.46], [0.54, 4.093, 0.019], [4.297, 8.631, 4.759], [0.185, 2.638, 4.613], [2.495, 6.62, 4.487], [7.464, 5.323, 4.732], [5.879, 9.498, 6.859], [7.058, 8.752, 9.126], [2.38, 2.564, 1.396], [3.939, 7.245, 9.937], [8.202, 7.293, 1.165], [5.424, 0.699, 9.084], [0.902, 7.045, 8.911], [8.511, 1.63, 3.231], [3.545, 7.508, 2.353], [5.755, 8.317, 1.772], [8.037, 2.095, 5.757], [10.197, 9.244, 7.735], [3.311, 10.117, 2.021], [6.771, 3.087, 9.16], [8.598, 7.866, 6.124], [4.289, 2.734, 9.791], [3.685, 5.089, 1.639], [2.785, 5.048, 9.288], [0.112, 9.19, 0.516]], "Si": [[7.73, 5.698, 0.864], [5.78, 2.08, 9.969], [3.81, 6.234, 8.658], [9.159, 1.582, 4.771], [3.965, 2.523, 5.048], [6.574, 9.974, 8.23], [0.143, 2.695, 9.382], [2.485, 1.298, 2.413], [9.755, 8.978, 6.195], [7.367, 8.34, 2.11], [0.956, 6.605, 5.114], [6.2, 4.687, 5.494]], "Y": [[10.171, 3.372, 2.214], [2.192, 8.554, 0.629], [9.019, 8.054, 9.303], [3.276, 1.182, 8.193]]}}, "structure_relaxed_by_dft": {"cubic_cell_side_angstrom": 10.208, "positions_angstrom": {"Al": [[8.313, 6.837, 4.652], [3.271, 3.807, 0.514], [4.48, 9.002, 2.932], [6.976, 0.967, 2.596], [6.718, 4.772, 8.571], [5.253, 10.031, 5.367], [2.417, 5.934, 2.661], [1.224, 5.66, 9.935], [1.325, 3.905, 5.056], [9.758, 0.343, 1.406], [1.618, 8.23, 7.773], [3.897, 7.057, 5.562], [7.898, 2.502, 7.458], [4.721, 6.643, 1.26]], "O": [[5.118, 5.871, 5.608], [5.77, 0.166, 3.66], [0.912, 0.829, 2.508], [1.486, 4.533, 3.368], [5.337, 3.4, 4.828], [9.356, 3.09, 8.199], [9.988, 6.813, 4.064], [2.798, 3.323, 5.81], [7.98, 5.705, 9.428], [1.505, 2.06, 8.847], [7.476, 7.959, 3.648], [9.66, 0.051, 5.22], [8.564, 4.697, 1.73], [6.137, 5.659, 1.074], [1.031, 8.064, 5.986], [1.396, 6.478, 1.268], [2.561, 9.422, 8.658], [8.004, 9.846, 1.828], [3.2, 7.05, 7.319], [4.3, 1.22, 6.002], [6.879, 4.125, 6.919], [3.287, 1.863, 3.711], [0.788, 5.291, 6.002], [7.749, 0.849, 8.014], [6.232, 1.766, 1.256], [5.215, 5.557, 8.419], [9.671, 1.853, 0.464], [0.528, 4.098, 0.032], [4.292, 8.636, 4.76], [0.177, 2.637, 4.626], [2.494, 6.597, 4.49], [7.48, 5.301, 4.703], [5.908, 9.495, 6.846], [7.069, 8.766, 9.113], [2.387, 2.56, 1.4], [3.926, 7.246, 9.939], [8.189, 7.296, 1.173], [5.435, 0.714, 9.066], [0.925, 7.065, 8.936], [8.511, 1.641, 3.24], [3.533, 7.513, 2.352], [5.752, 8.317, 1.782], [8.02, 2.091, 5.752], [10.172, 9.23, 7.741], [3.316, 10.121, 2.004], [6.79, 3.083, 9.163], [8.602, 7.844, 6.124], [4.306, 2.744, 9.801], [3.684, 5.091, 1.656], [2.798, 5.038, 9.292], [0.098, 9.189, 0.502]], "Si": [[7.717, 5.707, 0.867], [5.791, 2.082, 9.964], [3.824, 6.232, 8.664], [9.154, 1.585, 4.785], [3.962, 2.526, 5.043], [6.591, 9.988, 8.221], [0.135, 2.702, 9.388], [2.487, 1.296, 2.409], [9.738, 8.971, 6.205], [7.362, 8.34, 2.124], [0.956, 6.605, 5.112], [6.211, 4.683, 5.475]], "Y": [[10.12, 3.379, 2.243], [2.178, 8.532, 0.612], [9.007, 8.027, 9.301], [3.27, 1.195, 8.198]]}}, "run_times": ["a learned potential's quench at 7 K/ps in LAMMPS, 4 melts to a run, 4 runs (399 to 401 atoms): 3,951 to 4,073 s each on 4 vCPUs (AMD EPYC).", "a learned potential's quench of 6 small cells in LAMMPS (81 atoms): 177 s on 4 vCPUs (AMD EPYC).", "r²SCAN relaxation, 6 runs (78 to 81 atoms): 36 to 70 s each on 16 vCPUs (Intel Xeon).", "r²SCAN single point, 6 runs (78 to 81 atoms): 6 to 13 s each on 16 vCPUs (Intel Xeon).", "HSE06 single point, 6 runs (78 to 81 atoms): 20 to 44 s each on 16 vCPUs (Intel Xeon)."]}